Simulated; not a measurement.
{"formula": "Zr3PoCl7", "space_group": "P1", "property": "orbital make-up of the electronic states", "method": {"name": "r²SCAN+rVV10, with Löwdin's projections of the states", "program": "our DFT code", "known_error": "In our tests on 61 crystals, our DFT code and VASP agreed within 0.05 eV on a centre and 1 point on a share nine times in ten, but another choice of orbitals often changes a share by 10 to 60% of itself, and typically moves a centre by 0.1 eV, or by 0.3 for an early metal's d and 0.7 for a metal's p."}, "notes": ["Our DFT code projects the states on free atoms' orbitals, made orthogonal by Löwdin's method, and our own script averages over energy, so counts and shares are approximate.", "A shell's centre is the mean energy of the middle 80% of its filled states, over all its element's atoms, and its marks are the means around their 10% and 90% points. Its count includes its share of the bonds, so a formally empty shell has one too.", "Energies are from the valence-band top, and states are counted down to −17 eV. A shell may have gaps between its marks, so its centre is a mean and needn't be a level. Weight in a distant band can pull a mark far out, and the centre too.", "The shares of the highest filled and the lowest empty state are means over any states that are degenerate with them. Those within 0.3 eV can differ, since a flatter band nearby can outweigh that state.", "The rest of the states lies in shells that aren't named, such as most elements' outer s, or in no orbital, as between the atoms. Most metals' empty p shells aren't projected on, so their neighbours' counts and shares take in part of that weight.", "These states are calculated without spin–orbit coupling, which would split Po 6p.", "The remaining notes are on the crystal's structure and ground state.", "Nearly all the compounds of Po from which the hull is built are copies of like elements' compounds, so a missing competing phase is likelier than usual.", "Without a U, the gap in r²SCAN+rVV10 of a compound with moments on an open d shell can be several times too narrow.", "r²SCAN+rVV10 can choose the wrong magnetic order, or give one to a crystal that really has none."], "structure": {"cell": {"a": 6.835, "b": 7.227, "c": 7.234, "alpha": 61.1, "beta": 88.53, "gamma": 88.69}, "sites": [["Zr", "1a", 0, 0, 0], ["Zr", "1a", 0.0004, 0.4542, 0.5444], ["Zr", "1a", 0.9914, 0.444, 0.9912], ["Po", "1a", 0.3264, 0.2872, 0.8289], ["Cl", "1a", 0.1876, 0.801, 0.3448], ["Cl", "1a", 0.1904, 0.3072, 0.3296], ["Cl", "1a", 0.1898, 0.7844, 0.8539], ["Cl", "1a", 0.7611, 0.1359, 0.1802], ["Cl", "1a", 0.7638, 0.6344, 0.6821], ["Cl", "1a", 0.7839, 0.6366, 0.1829], ["Cl", "1a", 0.789, 0.1299, 0.6764]], "relaxed_in": "r²SCAN+rVV10", "starting_structure": "a guess, made by putting other elements into another crystal's structure, with its cell estimated from like compounds, by learned potentials and a fit to DFT's volumes"}, "values": {"filled_shells": {"Zr 4d": {"electrons_per_atom": 2.7, "centre_eV": null, "lower_mark_eV": null, "upper_mark_eV": -0.1}, "Po 6p": {"electrons_per_atom": 4.2, "centre_eV": -1.77, "lower_mark_eV": -3.7, "upper_mark_eV": -1.0}, "Cl 3p": {"electrons_per_atom": 5.4, "centre_eV": -4.57, "lower_mark_eV": -5.7, "upper_mark_eV": -3.3}}, "shares_within_0.3_eV_of_the_valence_band_top_percent": {"Zr 4d": 79, "Cl 3p": 9, "Po 6p": 9, "the rest": 3}, "shares_within_0.3_eV_of_the_conduction_band_bottom_percent": {"Zr 4d": 83, "Cl 3p": 8, "Po 6p": 5, "the rest": 3}, "shares_of_the_highest_filled_state_percent": {"Zr 4d": 78, "Po 6p": 10, "Cl 3p": 9, "the rest": 3}, "shares_of_the_lowest_empty_state_percent": {"Zr 4d": 83, "Cl 3p": 8, "Po 6p": 5, "the rest": 4}}, "ground_state": {"method": "r²SCAN+rVV10", "program": "our DFT code", "energy_above_hull_meV_per_atom": 14, "magnetic_order": "antiferromagnetic"}, "notes_on_the_results": {"notes": ["Part of Zr 4d lies far down, among the s bands, which pull its lower mark down to −9.9 eV, and can pull its centre too, which comes out at −3.15 eV, so neither is given as a value.", "The remaining notes are on the crystal's structure and ground state.", "The crystal's structure is within 0.1 Å of space group Cm.", "The crystal's relaxation began in space group P3m1 with 11 atoms in the primitive cell, and didn't keep that symmetry."]}, "run_times": {"this_property": ["Our DFT code, r²SCAN+rVV10 single point with density of states (22 atoms, 60 k-points, 324-point k-mesh for the density of states, spin-polarised): 6.3 min on 16 vCPUs (AMD EPYC)."]}}